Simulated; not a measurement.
{"series": "Selective deposition: MoO₂Cl₂ [dichlorodioxomolybdenum] on a layer of SiMe₂(C₂H₄CF₃)(NMe₂) [(dimethylamino)dimethyl(3,3,3-trifluoropropyl)silane] on each surface", "what_changes": "the surface", "about": "These values are gathered from the members' own records, and the series may have further members that aren't given here. A pair of members is compared in the methods that have both. The methods disagree on it if two put it in opposite orders, each by more than any stated margin, and it's otherwise too close to tell if one is within that margin. Signs are counted likewise. A percentage is null where the mean size is within the margin. Agreement between methods doesn't show that they're right.", "quantities": [{"quantity": "the whole precursor's adsorption energy on the full layer, in eV", "methods_and_checks": ["Plane-wave PAW DFT on slabs in the DFT code. Learned potentials proposed the structures, r²SCAN+rVV10 converged them, and any other method is a single point on those. Energies have no zero-point terms. Each member has the fastest of its searched reactions, by transition-state theory at 250 °C and 10 Pa, so the sort can change along the series. A product can fall back until its by-product leaves, or until a further step uses it up, which is assumed to take a second. An H atom that splits off an arriving molecule on a metal is assumed not to return. The layer is one packing in a small periodic cell, on an ideal slab, and a missing molecule repeats in every cell. A real layer has a range of gaps, and boundaries and dirt, and can spread aside to make room. A co-reactant can also change it, as by hydrolysing a silane's remaining ligands. So these numbers don't say whether a real film grows. No barrier in a layer has been checked against a measurement. Forty cases on layers were searched again, from another seed and with twice the effort. In r²SCAN+rVV10, 76 bound states moved by 0.06 eV on average (5% of the binding), and three were lower by 0.2 to 0.9 eV. 126 reactions' tops moved by 0.15 eV (13% of their mean distance from the gas's level): 12 were lower by 0.2 to 1.3 eV, and 14 higher by 0.2 to 1.0. So the fastest rate at 250 °C moved over a hundredfold on 17 of 75 faces. Both searches share their potentials and their rules for sites, and can miss the same path. These are calculated steps on ideal slabs, and no forecast of whether or where a film grows, even where the methods agree. A rule that we built on such steps called 22 of 50 published cases of selective deposition rightly (44%), where always saying “no selectivity” gets 25."], "members": [{"member": "amorphous Al₂O₃ with 7.2 OH per nm²", "r²SCAN+rVV10": -0.45, "rev-vdW-DF2": -0.37, "optB88-vdW": -0.56, "HSE06-D3(BJ)": -0.5, "ωB97M-V": -0.43}, {"member": "amorphous SiO₂ with 4.1 OH per nm²", "r²SCAN+rVV10": -0.55, "rev-vdW-DF2": -0.44, "optB88-vdW": -0.67, "HSE06-D3(BJ)": -0.55, "ωB97M-V": -0.54}, {"member": "bare Mo(110)", "note": "It's held by a transfer of charge, with no bond, and so this depends on its coverage.", "r²SCAN+rVV10": -0.85, "rev-vdW-DF2": -0.71, "optB88-vdW": -0.93}], "agreement": {"margin": 0.1, "all methods": {"on_each_member's_sign": {"agree": 3, "disagree": 0}, "on_each_pair's_order": {"agree": 2, "disagree": 0, "too_close_to_tell": 1}}, "rev-vdW-DF2 against r²SCAN+rVV10": {"on_each_member's_sign": {"agree": 3, "disagree": 0}, "on_each_pair's_order": {"agree": 2, "disagree": 0, "too_close_to_tell": 1}, "mean_difference": 0.11, "mean_absolute_difference_as_percent_of_the_mean_size": 17.8, "mean_absolute_difference_in_changes_between_members_as_percent_of_their_mean_size": 15.0}, "optB88-vdW against r²SCAN+rVV10": {"on_each_member's_sign": {"agree": 3, "disagree": 0}, "on_each_pair's_order": {"agree": 2, "disagree": 0, "too_close_to_tell": 1}, "mean_difference": -0.103, "mean_absolute_difference_as_percent_of_the_mean_size": 16.8, "mean_absolute_difference_in_changes_between_members_as_percent_of_their_mean_size": 10.0}, "HSE06-D3(BJ) against r²SCAN+rVV10": {"on_each_member's_sign": {"agree": 2, "disagree": 0}, "on_each_pair's_order": {"agree": 0, "disagree": 0, "too_close_to_tell": 1}, "mean_difference": -0.025, "mean_absolute_difference_as_percent_of_the_mean_size": 5.0, "mean_absolute_difference_in_changes_between_members_as_percent_of_their_mean_size": 50.0}, "ωB97M-V against r²SCAN+rVV10": {"on_each_member's_sign": {"agree": 2, "disagree": 0}, "on_each_pair's_order": {"agree": 0, "disagree": 0, "too_close_to_tell": 1}, "mean_difference": 0.015, "mean_absolute_difference_as_percent_of_the_mean_size": 3.0, "mean_absolute_difference_in_changes_between_members_as_percent_of_their_mean_size": 10.0}}}, {"quantity": "the energy of the fastest reaction's top on the full layer, from the reactants, in eV", "methods_and_checks": ["Plane-wave PAW DFT on slabs in the DFT code. Learned potentials proposed the structures, r²SCAN+rVV10 converged them, and any other method is a single point on those. Energies have no zero-point terms. Each member has the fastest of its searched reactions, by transition-state theory at 250 °C and 10 Pa, so the sort can change along the series. A product can fall back until its by-product leaves, or until a further step uses it up, which is assumed to take a second. An H atom that splits off an arriving molecule on a metal is assumed not to return. The layer is one packing in a small periodic cell, on an ideal slab, and a missing molecule repeats in every cell. A real layer has a range of gaps, and boundaries and dirt, and can spread aside to make room. A co-reactant can also change it, as by hydrolysing a silane's remaining ligands. So these numbers don't say whether a real film grows. No barrier in a layer has been checked against a measurement. Forty cases on layers were searched again, from another seed and with twice the effort. In r²SCAN+rVV10, 76 bound states moved by 0.06 eV on average (5% of the binding), and three were lower by 0.2 to 0.9 eV. 126 reactions' tops moved by 0.15 eV (13% of their mean distance from the gas's level): 12 were lower by 0.2 to 1.3 eV, and 14 higher by 0.2 to 1.0. So the fastest rate at 250 °C moved over a hundredfold on 17 of 75 faces. Both searches share their potentials and their rules for sites, and can miss the same path. These are calculated steps on ideal slabs, and no forecast of whether or where a film grows, even where the methods agree. A rule that we built on such steps called 22 of 50 published cases of selective deposition rightly (44%), where always saying “no selectivity” gets 25."], "members": [{"member": "amorphous Al₂O₃ with 7.2 OH per nm²", "note": "O–H* + MoO₂Cl₂ → O–MoO₂Cl* + HCl. Its top is a constrained structure, and no saddle. Somewhere on its path other bonds changed too, or an inhibitor was pushed up.", "r²SCAN+rVV10": 0.36, "rev-vdW-DF2": 0.6, "optB88-vdW": 0.4, "HSE06-D3(BJ)": 0.32, "ωB97M-V": 0.41}, {"member": "amorphous SiO₂ with 4.1 OH per nm²", "note": "O–H* + MoO₂Cl₂ → O–MoO₂Cl* + HCl.", "r²SCAN+rVV10": 0.31, "rev-vdW-DF2": 0.5, "optB88-vdW": 0.22, "HSE06-D3(BJ)": 0.32, "ωB97M-V": 0.3}, {"member": "bare Mo(110)", "note": "MoO₂Cl₂ → MoO₂Cl* + Cl*. It's taken to have no barrier, which DFT didn't test. Somewhere on its path inhibitors have moved across the face, with no barrier calculated for that. Somewhere on its path other bonds changed too, or an inhibitor was pushed up."}], "agreement": {"margin": 0.1, "all methods": {"on_each_member's_sign": {"agree": 2, "disagree": 0}, "on_each_pair's_order": {"agree": 0, "disagree": 0, "too_close_to_tell": 1}}, "rev-vdW-DF2 against r²SCAN+rVV10": {"on_each_member's_sign": {"agree": 2, "disagree": 0}, "on_each_pair's_order": {"agree": 0, "disagree": 0, "too_close_to_tell": 1}, "mean_difference": 0.215, "mean_absolute_difference_as_percent_of_the_mean_size": 64.2, "mean_absolute_difference_in_changes_between_members_as_percent_of_their_mean_size": null}, "optB88-vdW against r²SCAN+rVV10": {"on_each_member's_sign": {"agree": 2, "disagree": 0}, "on_each_pair's_order": {"agree": 0, "disagree": 0, "too_close_to_tell": 1}, "mean_difference": -0.025, "mean_absolute_difference_as_percent_of_the_mean_size": 19.4, "mean_absolute_difference_in_changes_between_members_as_percent_of_their_mean_size": null}, "HSE06-D3(BJ) against r²SCAN+rVV10": {"on_each_member's_sign": {"agree": 2, "disagree": 0}, "on_each_pair's_order": {"agree": 0, "disagree": 0, "too_close_to_tell": 1}, "mean_difference": -0.015, "mean_absolute_difference_as_percent_of_the_mean_size": 7.5, "mean_absolute_difference_in_changes_between_members_as_percent_of_their_mean_size": null}, "ωB97M-V against r²SCAN+rVV10": {"on_each_member's_sign": {"agree": 2, "disagree": 0}, "on_each_pair's_order": {"agree": 0, "disagree": 0, "too_close_to_tell": 1}, "mean_difference": 0.02, "mean_absolute_difference_as_percent_of_the_mean_size": 9.0, "mean_absolute_difference_in_changes_between_members_as_percent_of_their_mean_size": null}}}, {"quantity": "the whole precursor's adsorption energy on the layer with one molecule missing, in eV", "methods_and_checks": ["Plane-wave PAW DFT on slabs in the DFT code. Learned potentials proposed the structures, r²SCAN+rVV10 converged them, and any other method is a single point on those. Energies have no zero-point terms. Each member has the fastest of its searched reactions, by transition-state theory at 250 °C and 10 Pa, so the sort can change along the series. A product can fall back until its by-product leaves, or until a further step uses it up, which is assumed to take a second. An H atom that splits off an arriving molecule on a metal is assumed not to return. The layer is one packing in a small periodic cell, on an ideal slab, and a missing molecule repeats in every cell. A real layer has a range of gaps, and boundaries and dirt, and can spread aside to make room. A co-reactant can also change it, as by hydrolysing a silane's remaining ligands. So these numbers don't say whether a real film grows. No barrier in a layer has been checked against a measurement. Forty cases on layers were searched again, from another seed and with twice the effort. In r²SCAN+rVV10, 76 bound states moved by 0.06 eV on average (5% of the binding), and three were lower by 0.2 to 0.9 eV. 126 reactions' tops moved by 0.15 eV (13% of their mean distance from the gas's level): 12 were lower by 0.2 to 1.3 eV, and 14 higher by 0.2 to 1.0. So the fastest rate at 250 °C moved over a hundredfold on 17 of 75 faces. Both searches share their potentials and their rules for sites, and can miss the same path. These are calculated steps on ideal slabs, and no forecast of whether or where a film grows, even where the methods agree. A rule that we built on such steps called 22 of 50 published cases of selective deposition rightly (44%), where always saying “no selectivity” gets 25."], "members": [{"member": "amorphous Al₂O₃ with 7.2 OH per nm²", "r²SCAN+rVV10": -1.52, "rev-vdW-DF2": -1.33, "optB88-vdW": -1.53, "HSE06-D3(BJ)": -1.61, "ωB97M-V": -1.45}, {"member": "amorphous SiO₂ with 4.1 OH per nm²", "r²SCAN+rVV10": -0.78, "rev-vdW-DF2": -0.62, "optB88-vdW": -0.86, "HSE06-D3(BJ)": -0.87, "ωB97M-V": -0.79}, {"member": "bare Mo(110)", "r²SCAN+rVV10": -5.57, "rev-vdW-DF2": -5.02, "optB88-vdW": -5.06}], "agreement": {"margin": 0.1, "all methods": {"on_each_member's_sign": {"agree": 3, "disagree": 0}, "on_each_pair's_order": {"agree": 3, "disagree": 0}}, "rev-vdW-DF2 against r²SCAN+rVV10": {"on_each_member's_sign": {"agree": 3, "disagree": 0}, "on_each_pair's_order": {"agree": 3, "disagree": 0}, "mean_difference": 0.3, "mean_absolute_difference_as_percent_of_the_mean_size": 11.4, "mean_absolute_difference_in_changes_between_members_as_percent_of_their_mean_size": 8.1}, "optB88-vdW against r²SCAN+rVV10": {"on_each_member's_sign": {"agree": 3, "disagree": 0}, "on_each_pair's_order": {"agree": 3, "disagree": 0}, "mean_difference": 0.14, "mean_absolute_difference_as_percent_of_the_mean_size": 7.6, "mean_absolute_difference_in_changes_between_members_as_percent_of_their_mean_size": 12.3}, "HSE06-D3(BJ) against r²SCAN+rVV10": {"on_each_member's_sign": {"agree": 2, "disagree": 0}, "on_each_pair's_order": {"agree": 1, "disagree": 0}, "mean_difference": -0.09, "mean_absolute_difference_as_percent_of_the_mean_size": 7.8, "mean_absolute_difference_in_changes_between_members_as_percent_of_their_mean_size": 0.0}, "ωB97M-V against r²SCAN+rVV10": {"on_each_member's_sign": {"agree": 2, "disagree": 0}, "on_each_pair's_order": {"agree": 1, "disagree": 0}, "mean_difference": 0.03, "mean_absolute_difference_as_percent_of_the_mean_size": 3.5, "mean_absolute_difference_in_changes_between_members_as_percent_of_their_mean_size": 10.8}}}, {"quantity": "the energy of the fastest reaction's top on the layer with one molecule missing, from the reactants, in eV", "methods_and_checks": ["Plane-wave PAW DFT on slabs in the DFT code. Learned potentials proposed the structures, r²SCAN+rVV10 converged them, and any other method is a single point on those. Energies have no zero-point terms. Each member has the fastest of its searched reactions, by transition-state theory at 250 °C and 10 Pa, so the sort can change along the series. A product can fall back until its by-product leaves, or until a further step uses it up, which is assumed to take a second. An H atom that splits off an arriving molecule on a metal is assumed not to return. The layer is one packing in a small periodic cell, on an ideal slab, and a missing molecule repeats in every cell. A real layer has a range of gaps, and boundaries and dirt, and can spread aside to make room. A co-reactant can also change it, as by hydrolysing a silane's remaining ligands. So these numbers don't say whether a real film grows. No barrier in a layer has been checked against a measurement. Forty cases on layers were searched again, from another seed and with twice the effort. In r²SCAN+rVV10, 76 bound states moved by 0.06 eV on average (5% of the binding), and three were lower by 0.2 to 0.9 eV. 126 reactions' tops moved by 0.15 eV (13% of their mean distance from the gas's level): 12 were lower by 0.2 to 1.3 eV, and 14 higher by 0.2 to 1.0. So the fastest rate at 250 °C moved over a hundredfold on 17 of 75 faces. Both searches share their potentials and their rules for sites, and can miss the same path. These are calculated steps on ideal slabs, and no forecast of whether or where a film grows, even where the methods agree. A rule that we built on such steps called 22 of 50 published cases of selective deposition rightly (44%), where always saying “no selectivity” gets 25."], "members": [{"member": "amorphous Al₂O₃ with 7.2 OH per nm²", "note": "O–H* + MoO₂Cl₂ → O–MoO₂Cl* + HCl.", "r²SCAN+rVV10": -0.67, "rev-vdW-DF2": -0.53, "optB88-vdW": -0.71, "HSE06-D3(BJ)": -0.73, "ωB97M-V": -0.48}, {"member": "amorphous SiO₂ with 4.1 OH per nm²", "note": "O–H* + MoO₂Cl₂ → O–MoO₂Cl* + HCl.", "r²SCAN+rVV10": 0.03, "rev-vdW-DF2": 0.22, "optB88-vdW": 0.03, "HSE06-D3(BJ)": 0.04, "ωB97M-V": 0.16}, {"member": "bare Mo(110)", "note": "MoO₂Cl₂ → MoO₂Cl* + Cl*. It's taken to have no barrier, which DFT didn't test."}], "agreement": {"margin": 0.1, "all methods": {"on_each_member's_sign": {"agree": 1, "disagree": 0, "too_close_to_tell": 1}, "on_each_pair's_order": {"agree": 1, "disagree": 0}}, "rev-vdW-DF2 against r²SCAN+rVV10": {"on_each_member's_sign": {"agree": 1, "disagree": 0, "too_close_to_tell": 1}, "on_each_pair's_order": {"agree": 1, "disagree": 0}, "mean_difference": 0.165, "mean_absolute_difference_as_percent_of_the_mean_size": 47.1, "mean_absolute_difference_in_changes_between_members_as_percent_of_their_mean_size": 7.1}, "optB88-vdW against r²SCAN+rVV10": {"on_each_member's_sign": {"agree": 1, "disagree": 0, "too_close_to_tell": 1}, "on_each_pair's_order": {"agree": 1, "disagree": 0}, "mean_difference": -0.02, "mean_absolute_difference_as_percent_of_the_mean_size": 5.7, "mean_absolute_difference_in_changes_between_members_as_percent_of_their_mean_size": 5.7}, "HSE06-D3(BJ) against r²SCAN+rVV10": {"on_each_member's_sign": {"agree": 1, "disagree": 0, "too_close_to_tell": 1}, "on_each_pair's_order": {"agree": 1, "disagree": 0}, "mean_difference": -0.025, "mean_absolute_difference_as_percent_of_the_mean_size": 10.0, "mean_absolute_difference_in_changes_between_members_as_percent_of_their_mean_size": 10.0}, "ωB97M-V against r²SCAN+rVV10": {"on_each_member's_sign": {"agree": 1, "disagree": 0, "too_close_to_tell": 1}, "on_each_pair's_order": {"agree": 1, "disagree": 0}, "mean_difference": 0.16, "mean_absolute_difference_as_percent_of_the_mean_size": 45.7, "mean_absolute_difference_in_changes_between_members_as_percent_of_their_mean_size": 8.6}}}]}